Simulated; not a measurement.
{"material": "Pnma Sb₂Se₃(100) on F-43m AlAs(110)", "family": "junctions of semiconductors and insulators", "design": {"substrate": "AlAs", "film": "Sb2Se3", "fit": 1}, "method": "One abrupt interface between two stoichiometric slabs in vacuum, at 0 K, with the film strained to the substrate. Indices are on the axes of each space group's standard setting. Each crystal was relaxed beforehand in r²SCAN+rVV10 in VASP. The learned potential PET-MAD ranked its faces and endings, and with D3 chose the arrangement, and but for magnetic metals and some other magnets set the film's thinning and inner displacements and each slab's far face, which DFT holds as they are. r²SCAN+rVV10 in our DFT code (PAW, 480 eV, dipole correction) relaxed up to 6 Å on each side of the interface, and the same atoms of each slab alone, for up to three pairs of endings. The values are those of the pair with the highest work of separation less the cost of its two cuts, which is the potential's less what the bare slabs gain in DFT. Band edges are those of the unstrained bulk crystals in HSE06, plus any spin–orbit shift from r²SCAN in VASP, lined up by the atoms' potentials in each slab's middle, and followed to the interface along any field there.", "check_against_measurements": {"summary": "The valence offsets were compared with published measurements on 103 pairs, whatever face was measured, and the conduction offsets on 40, many of them derived from measured gaps. They were 0.91 and 0.93 eV off (root mean square). Half of the valence offsets were within 0.38 eV, but 19 missed by over 1 eV, and the worst by 3.9 eV. Sorted afterwards, those with a face that is said to be made neutral by a partly filled plane, or with a warning of a field, did no better than predicting no change, and those with a gap of over 6 eV were about 1.2 eV off. The work and the dipole are unchecked. About a fifth of the library was added after this comparison: most of its magnets, ordered alloys and semimetals, every crystal of over 24 atoms, and those with Pr, Nd or a noble gas.", "properties": {"valence offset": {"bar": "missed, with a mean error in a change of 0.92 eV, against a bar of 0.35 and 1.76 for predicting no change", "least_change_taken_as_resolved": "0.95 eV"}, "conduction offset": {"bar": "missed, with a mean error in a change of 0.70 eV, against a bar of 0.35 and 1.42 for predicting no change", "least_change_taken_as_resolved": "0.95 eV"}}}, "known_limit": "Our DFT code often warns that a k-mesh, which is shifted off Γ, lacks the crystal's symmetry. For 107 bulk crystals with that warning, the HSE06 gaps were within 0.1 eV of VASP's. Its effect on the slabs is untested.", "warnings": ["Nothing tests how far the two crystals would react in time, or whether this interface could be grown. Other faces, endings or oxygen contents can give very different values."], "substrate": {"formula": "AlAs", "space_group": "F-43m", "lattice_lengths_A": [5.667, 5.667, 5.667], "face": "(110)", "cells_in_the_ending": 1, "outer_planes_before_relaxing": "AlAs, AlAs at 2.0 Å", "on_the_relaxed_bare_face": "each element's outermost atom lies at a depth of 0.0 Å for As and 0.7 Å for Al", "hse06_gap_eV": 1.98, "r2scan_rvv10_gap_without_spin_orbit_coupling_eV": 1.76, "spin_orbit_coupling_included": true, "bare_ionisation_energy_eV": 5.74, "bare_electron_affinity_eV": 3.76}, "film": {"formula": "Sb2Se3", "space_group": "Pnma", "lattice_lengths_A": [11.993, 3.991, 11.636], "face": "(100)", "cells_in_the_ending": 1, "outer_planes_before_relaxing": "Se, SbSe at 0.9 Å, SbSe at 2.0 Å, SbSe at 3.0 Å", "on_the_relaxed_bare_face": "each element's outermost atom lies at a depth of 0.0 Å for Se and 0.9 Å for Sb", "note": "The lattice lengths are the unstrained crystal's, and the bare levels the strained film's.", "hse06_gap_eV": 1.34, "r2scan_rvv10_gap_without_spin_orbit_coupling_eV": 1.12, "spin_orbit_coupling_included": true, "bare_ionisation_energy_eV": 5.46, "bare_electron_affinity_eV": 4.12}, "fit": "1 cell of Sb₂Se₃(100) on 2 of AlAs(110), with [010] along [1-10], in 45.4 Å² and 76 atoms; the film is strained by +0.4% and −2.6% in the plane and +1.6% along its normal", "values": {"valence_offset_eV": -0.43, "conduction_offset_eV": -1.07, "work_of_separation_J_per_m2": 0.43, "shortest_distance_across_A": 2.54, "interface_dipole_eV": -0.72, "alignment": "staggered (type II), with the lower conduction edge in Sb₂Se₃ and the higher valence edge in AlAs"}, "standard_errors": {}, "definitions": {"valence_offset_eV": "The film's valence edge less the substrate's.", "conduction_offset_eV": "The film's conduction edge less the substrate's.", "work_of_separation_J_per_m2": "The energy to part the interface into two relaxed slabs, with the film still strained.", "shortest_distance_across_A": "The shortest distance between an atom of the substrate and one of the film.", "interface_dipole_eV": "How far joining raises the film's levels against the substrate's, from where a common vacuum level puts them."}, "search": ["the learned potential PET-MAD, with D3's dispersion, relaxed 32 placings, and has a work of separation of 0.43 J/m² for this one", "AlAs ends, before relaxing and in one cell of its face, in AlAs, AlAs at 2.0 Å", "Sb₂Se₃ ends, before relaxing and in one cell of its face, in Se, SbSe at 0.9 Å, SbSe at 2.0 Å, SbSe at 3.0 Å"], "other_endings": [], "bonding": "shortest distance across 2.54 Å (Se–Al, the film's atom first); contacts within 1.17 times their covalent radii and 0.7 Å of both atoms' shortest: Se–Al 2.2 per nm² at 2.54 Å", "structure": {"cell_A": [[4.007, 0.0, 0.0], [0.0, 11.334, 0.0], [0.0, 0.0, 56.0]], "symbols": "Al As Al As Al As Al As Al As Al As Al As Al As Al As Al As Al As Al As Al As Al As Al As Al As Al As Al As Se Sb Se Se Sb Sb Se Se Sb Se Se Sb Se Se Sb Sb Se Se Sb Se Se Sb Se Se Sb Sb Se Se Sb Se Se Sb Se Se Sb Sb Se Se Sb Se", "substrate_atoms": 36, "positions_from_the_learned_potential_A": [[4.0, 10.91, 7.54], [2.0, 4.08, 6.86], [2.0, 2.85, 8.98], [4.01, 1.43, 9.1], [0.0, 11.32, 11.1], [2.0, 4.22, 11.06], [2.0, 2.83, 13.08], [0.0, 1.42, 13.08], [0.0, 0.0, 15.09], [2.0, 4.25, 15.09], [2.0, 2.83, 17.09], [0.0, 1.42, 17.09], [0.0, 11.33, 19.1], [2.01, 4.23, 19.1], [2.01, 2.83, 21.15], [0.0, 1.42, 21.1], [4.0, 11.19, 23.0], [2.01, 4.09, 23.26], [4.0, 5.24, 7.54], [2.0, 9.75, 6.86], [2.0, 8.52, 8.98], [4.01, 7.09, 9.1], [0.0, 5.65, 11.1], [2.0, 9.89, 11.06], [2.0, 8.5, 13.08], [0.0, 7.08, 13.08], [0.0, 5.67, 15.09], [2.0, 9.92, 15.09], [2.0, 8.5, 17.09], [0.0, 7.08, 17.09], [0.0, 5.65, 19.06], [2.01, 9.91, 19.1], [2.0, 8.5, 21.15], [4.0, 7.09, 21.05], [0.0, 5.23, 22.58], [2.0, 9.81, 23.17], [2.02, 6.84, 49.14], [0.02, 5.17, 48.24], [0.02, 9.86, 48.27], [2.02, 3.13, 47.05], [2.02, 8.63, 47.01], [0.01, 0.99, 46.1], [0.02, 6.17, 45.87], [2.02, 10.88, 44.97], [2.01, 4.28, 44.73], [0.01, 2.48, 43.9], [2.02, 8.14, 42.92], [0.01, 9.91, 42.12], [0.01, 5.26, 41.92], [2.02, 0.5, 40.98], [2.02, 6.59, 40.72], [0.01, 2.74, 40.0], [0.01, 8.84, 39.74], [2.02, 4.08, 38.8], [2.02, 10.76, 38.6], [0.02, 1.18, 37.8], [2.02, 6.86, 36.82], [0.02, 5.1, 36.03], [0.02, 9.73, 35.83], [2.02, 3.16, 34.88], [2.02, 8.41, 34.61], [0.02, 0.93, 33.91], [0.02, 6.16, 33.65], [2.02, 10.92, 32.71], [2.02, 4.24, 32.51], [0.01, 2.48, 31.72], [2.0, 8.31, 30.66], [3.98, 10.18, 29.74], [4.0, 5.42, 29.79], [1.99, 0.49, 28.56], [1.99, 6.88, 28.5], [3.99, 3.25, 28.22], [4.0, 8.79, 27.48], [1.99, 4.05, 26.68], [1.99, 10.7, 26.08], [4.0, 1.04, 25.21]], "relaxed_positions_A": [[4.0, 10.91, 7.54], [2.0, 4.08, 6.86], [2.0, 2.85, 8.98], [4.01, 1.43, 9.1], [0.0, 11.32, 11.1], [2.0, 4.22, 11.06], [2.0, 2.83, 13.08], [0.0, 1.42, 13.08], [0.0, 0.0, 15.09], [2.0, 4.25, 15.09], [2.0, 2.83, 17.09], [0.0, 1.42, 17.09], [-0.0, 11.33, 19.1], [2.0, 4.24, 19.1], [2.0, 2.84, 21.14], [-0.0, 1.43, 21.1], [4.0, 11.2, 22.98], [2.0, 4.08, 23.28], [4.0, 5.24, 7.54], [2.0, 9.75, 6.86], [2.0, 8.52, 8.98], [4.01, 7.09, 9.1], [0.0, 5.65, 11.1], [2.0, 9.89, 11.06], [2.0, 8.5, 13.08], [0.0, 7.08, 13.08], [0.0, 5.67, 15.09], [2.0, 9.92, 15.09], [2.0, 8.5, 17.09], [0.0, 7.08, 17.09], [-0.0, 5.66, 19.06], [2.0, 9.9, 19.12], [2.0, 8.5, 21.16], [4.01, 7.09, 21.07], [0.0, 5.24, 22.61], [2.0, 9.82, 23.2], [2.01, 6.83, 49.13], [0.0, 5.16, 48.23], [0.0, 9.85, 48.26], [2.01, 3.12, 47.04], [2.01, 8.62, 47.0], [-0.0, 0.98, 46.09], [0.01, 6.16, 45.85], [2.0, 10.87, 44.95], [2.0, 4.27, 44.72], [0.0, 2.47, 43.89], [2.0, 8.13, 42.9], [-0.0, 9.9, 42.11], [-0.0, 5.25, 41.91], [2.01, 0.49, 40.97], [2.0, 6.58, 40.71], [0.0, 2.73, 39.99], [0.0, 8.83, 39.73], [2.01, 4.07, 38.79], [2.01, 10.75, 38.59], [0.0, 1.17, 37.79], [2.01, 6.85, 36.8], [0.01, 5.09, 36.02], [0.01, 9.72, 35.82], [2.01, 3.15, 34.87], [2.01, 8.4, 34.6], [0.0, 0.92, 33.9], [0.01, 6.15, 33.63], [2.01, 10.91, 32.7], [2.01, 4.23, 32.5], [0.0, 2.47, 31.7], [2.0, 8.29, 30.68], [3.99, 10.17, 29.76], [4.0, 5.38, 29.8], [2.0, 0.5, 28.6], [2.0, 6.88, 28.52], [4.0, 3.24, 28.19], [4.0, 8.77, 27.51], [2.0, 4.07, 26.65], [2.0, 10.73, 26.1], [4.0, 1.06, 25.22]], "largest_force_eV_per_A": 0.03}, "run_times": ["structure search with the learned potential PET-MAD and D3 (76 atoms): 233 s on 16 vCPUs (AMD EPYC).", "r²SCAN+rVV10 potentials and edges of a bulk crystal in our DFT code, 2 runs (2 to 20 atoms): 4 to 27 s each on 16 vCPUs (AMD EPYC).", "HSE06 band edges of a bulk crystal in our DFT code, 2 runs (2 to 20 atoms): 6 to 43 s each on 16 vCPUs (AMD EPYC).", "r²SCAN+rVV10 relaxation of a slab in our DFT code, 3 runs (36 to 76 atoms): 17 to 215 s each on 16 vCPUs (AMD EPYC, Intel Xeon).", "r²SCAN+rVV10 single point of a slab in our DFT code, 3 runs (36 to 76 atoms): 14 to 115 s each on 16 vCPUs (AMD EPYC, Intel Xeon)."]}